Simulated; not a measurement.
{"formula": "Ca5MnN5", "space_group": "Pbcm", "property": "orbital make-up of the electronic states", "method": {"name": "r²SCAN, with Löwdin's projections of the states", "program": "our DFT code", "known_error": "In our tests on 61 crystals, our DFT code and VASP agreed within 0.05 eV on a centre and 1 point on a share nine times in ten, but another choice of orbitals often changes a share by 10 to 60% of itself, and typically moves a centre by 0.1 eV, or by 0.3 for an early metal's d and 0.7 for a metal's p."}, "notes": ["Our DFT code projects the states on free atoms' orbitals, made orthogonal by Löwdin's method, and our own script averages over energy, so counts and shares are approximate.", "A shell's centre is the mean energy of the middle 80% of its filled states, over all its element's atoms, and its marks are the means around their 10% and 90% points. Its count includes its share of the bonds, so a formally empty shell has one too.", "What a shell has below the lowest energy that is counted, as in the 2s bands of N, O and F, is left out, so its count can be short.", "Energies are from the valence-band top, and states are counted down to −12 eV. A shell may have gaps between its marks, so its centre is a mean and needn't be a level. Weight in a distant band can pull a mark far out, and the centre too.", "The shares of the highest filled and the lowest empty state are means over any states that are degenerate with them. Those within 0.3 eV can differ, since a flatter band nearby can outweigh that state.", "The rest of the states lies in shells that aren't named, such as most elements' outer s, or in no orbital, as between the atoms. Most metals' empty p shells aren't projected on, so their neighbours' counts and shares take in part of that weight.", "The empty d shell of Ca is projected on for the shares, and not for the counts.", "The d shell of Ca is wide enough to take in part of the neighbours' states, so its weight in the filled states can be too high.", "The remaining notes are on the crystal's structure and ground state.", "r²SCAN can choose the wrong magnetic order, or give one to a crystal that really has none."], "caution": "The crystal's structure or ground state is in some doubt; see the notes after the results.", "structure": {"cell": {"a": 5.971, "b": 16.453, "c": 6.74}, "sites": [["Ca", "4c", 0.0479, 0.25, 0], ["Ca", "4d", 0.1909, 0.0812, 0.25], ["Ca", "4d", 0.4862, 0.7366, 0.25], ["Ca", "8e", 0.2887, 0.5736, 0.0098], ["Mn", "4d", 0.2936, 0.4065, 0.25], ["N", "4d", 0.0212, 0.4477, 0.25], ["N", "4d", 0.1319, 0.6742, 0.25], ["N", "4d", 0.4879, 0.4892, 0.25], ["N", "8e", 0.3644, 0.1544, 0.5333]], "relaxed_in": "r²SCAN", "starting_structure": "a guess, made by putting other elements into another crystal's structure, and relaxing or resizing it with learned potentials"}, "values": {"filled_shells": {"Mn 3d": {"electrons_per_atom": 5.1, "centre_eV": -3.61, "lower_mark_eV": -4.7, "upper_mark_eV": -0.4}, "N 2p": {"electrons_per_atom": 4.6, "centre_eV": -2.46, "lower_mark_eV": -4.1, "upper_mark_eV": -1.1}}, "shares_within_0.3_eV_of_the_valence_band_top_percent": {"N 2p": 48, "Mn 3d": 37, "Ca 3d": 11, "the rest": 4}, "shares_within_0.3_eV_of_the_conduction_band_bottom_percent": {"Mn 3d": 37, "N 2p": 25, "Ca 3d": 25, "the rest": 14}, "shares_of_the_highest_filled_state_percent": {"N 2p": 51, "Mn 3d": 37, "Ca 3d": 10, "the rest": 2}, "shares_of_the_lowest_empty_state_percent": {"Mn 3d": 35, "Ca 3d": 31, "N 2p": 16, "the rest": 18}}, "ground_state": {"method": "r²SCAN", "program": "our DFT code", "energy_above_hull_meV_per_atom": 0, "magnetic_order": "antiferromagnetic"}, "notes_on_the_results": {"notes": ["The remaining notes are on the crystal's structure and ground state.", "Without a U, the gap in r²SCAN of a compound with moments on an open d shell can be several times too narrow."]}, "run_times": {"this_property": ["Our DFT code, r²SCAN single point with density of states, 2 runs (44 atoms, 60 k-points, 360-point k-mesh for the density of states, spin-polarised): 15 to 17 min each on 16 vCPUs (AMD EPYC).", "Of these, the runs added for the analysis of the shells (methods run: r²SCAN) used 4.5 vCPU-hours.", "Of these, the runs added for the analysis of the band edges (methods run: r²SCAN) used 4.1 vCPU-hours.", "A calculation may also rest on runs that weren't added for it."]}}